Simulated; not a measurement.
{"formula": "Ca3Pd7Zn2", "space_group": "R-3m", "property": "Bader charges", "method": {"name": "r²SCAN, with Bader's analysis of the density", "program": "our DFT code", "known_error": "In our tests on over 100 crystals, our DFT code's and VASP's mean charges of an element differed by 0.01 e in the median, and by about 0.3 e at most, in perchlorates, where our DFT code's match a calculation with all the electrons."}, "notes": ["Sites are numbered by element in the order of the structure's list, and are given only where an element's atoms differ by 0.05 e or more.", "A Bader charge is not an oxidation state: in a salt it's usually smaller, and in an alloy it also counts how the atoms share the space.", "Our own script averages the atoms' charges, and gives any maximum of the density on a bond between two like atoms of a non-metal or metalloid to those atoms.", "Electrons between the atoms, as in an electride, count as an atom's unless the density has a maximum there."], "structure": {"cell": {"a": 5.491, "c": 25.113}, "sites": [["Ca", "3a", 0, 0, 0], ["Ca", "6c", 0, 0, 0.1403], ["Pd", "3b", 0, 0, 0.5], ["Pd", "18h", 0.1658, 0.8342, 0.254], ["Zn", "6c", 0, 0, 0.3335]], "relaxed_in": "r²SCAN", "starting_structure": "a guess, made by putting other elements into another crystal's structure, and relaxing or resizing it with learned potentials"}, "values": {"mean_charges_e": {"Ca": 1.4, "Pd": -0.68, "Zn": 0.27}, "charges_of_unlike_sites_e": {"Ca1": 1.44, "Ca2": 1.39}, "mean_basin_volumes_Å3": {"Ca": 14.0, "Pd": 21.3, "Zn": 13.6}}, "ground_state": {"method": "r²SCAN", "program": "our DFT code", "energy_above_hull_meV_per_atom": 0, "magnetic_order": "none"}, "run_times": {"this_property": ["Our DFT code, r²SCAN single point with Bader charges (12 atoms, 500 k-points): 27 s on 4 vCPUs (AMD EPYC)."]}}